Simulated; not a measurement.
{"formula": "Ir3PdSi4", "space_group": "Pm", "property": "plasma frequency and Fermi velocity", "method": {"name": "r²SCAN", "program": "The DFT code and BoltzTraP2 26.3.1", "known_error": "In our tests on 28 metals, its plasma frequencies missed the measured ones by 13% in the median and were mostly too high, most of all in the magnets Fe and FeSn, at 1.7 and 2.6 times the measured."}, "notes": ["BoltzTraP2 interpolated the bands from 480 irreducible k-points. The sums over the Fermi surface are at 300 K, without spin–orbit coupling. The plasma frequency is Drude's, unscreened. All electrons are taken to have one mean free path λ, which isn't calculated. Correlations that make electrons heavier are left out."], "structure": {"cell": {"a": 5.488, "b": 3.397, "c": 6.167, "beta": 90.53}, "sites": [["Ir", "1a", 0, 0, 0], ["Ir", "1a", 0.5007, 0, 0.0904], ["Ir", "1b", 0.5028, 0.5, 0.4957], ["Pd", "1b", 0.0029, 0.5, 0.5939], ["Si", "1a", 0.1916, 0, 0.3617], ["Si", "1a", 0.6711, 0, 0.7271], ["Si", "1b", 0.326, 0.5, 0.8661], ["Si", "1b", 0.8141, 0.5, 0.2172]], "relaxed_in": "r²SCAN", "starting_structure": "a guess, made by putting other elements into another crystal's structure, and relaxing or resizing it with learned potentials"}, "values": {"plasma_frequency_eV": 3.59, "rms_fermi_velocity_1e5_m_per_s": 6.01, "resistivity_times_mean_free_path_1e-16_ohm_m2": 24.9, "lowest_plasma_frequency_eV": 1.77, "highest_plasma_frequency_eV": 5.52, "resistivity_times_mean_free_path_along_best_axis_1e-16_ohm_m2": 11.5, "resistivity_times_mean_free_path_along_worst_axis_1e-16_ohm_m2": 71.8}, "ground_state": {"method": "r²SCAN", "program": "dft", "energy_above_hull_meV_per_atom": 0, "magnetic_order": "none"}, "notes_on_the_results": {"notes": ["The plasma frequency is 5.52 eV along b, 2.27 at 5° from the normal to the ab plane and 1.77 at 5° from a, with a root mean square of 3.59. On their own k-mesh, these sums have 0.20 states per eV and atom at the Fermi level.", "The resistivity times λ is 11.5 × 10⁻¹⁶ Ω m² along b, 50.4 at 4° from the normal to the ab plane and 71.8 at 4° from a, with a harmonic mean of 24.9."]}, "run_times": {"this_property": ["r²SCAN single point with band energies, 3 runs (8 atoms, 400 k-points): from 15 s (bands at 186 k-points) to 21 s (bands at 320 k-points) on 16 vCPUs (AMD EPYC), summing to 52 s.", "BoltzTraP2, band interpolation and Boltzmann transport, 2 runs (8 atoms, 4 bands): 4 s (186 irreducible k-points) and 4 s (480 irreducible k-points) on 4 vCPUs (AMD EPYC).", "Together these used 14 vCPU-minutes."]}}